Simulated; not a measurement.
{"subject": "Segregation of C to the (11-22)[1-100] symmetric tilt boundary of Ru (hcp)", "series": ["Guests at the (11-22)[1-100] symmetric tilt boundary of Ru (hcp), in which the guest changes", "C at the grain boundaries of Ru (hcp), in which the boundary changes", "C at the (11-22)[1-100] symmetric tilt boundary of hcp metals, in which the host changes"], "method": "Plane-wave PAW r²SCAN, at a cutoff of 450 eV, with no spin–orbit coupling, zero-point energy or entropy. The periodic cell has 176 sites and one guest for every 0.95 nm² of the boundary, 10.1 Å from its images. Its size is fixed, and its second boundary, whose atoms are held, is 12.7 Å away. The learned potential PET-MAD proposed forms at the boundary from 104 starts. r²SCAN relaxed 11 of those forms, mostly the likeliest to be lowest. The perfect crystal, in a cell of 96 sites, was searched likewise. The starts had the guest both on sites and in holes, and an atom that it replaces goes to the perfect crystal. A guest beside a vacancy wasn't tried, and a large one may lie lower there. Relaxations ran to 0.015 eV/Å, looser than the program's default, on 4 k-points with a Gaussian smearing of 0.25 eV. Each energy is a single point on 25 k-points, at a smearing of 0.15 eV, with a search for lower electronic states, extrapolated to no smearing. In those the program solves a few k-points and interpolates to the rest, which isn't its default, and the search's trials take a coarser mesh. The other cells' meshes are about as dense. The other methods are such single points on r²SCAN's lowest structures, scaled to their own volume of Ru: PBEsol (390 eV, lengths × 0.9954) and RPBE (390 eV, lengths × 1.0116). Neighbours are an element's atoms up to 1.25 times as far as its nearest. A segregation energy is a form's energy less that of the guest's lowest form in the perfect crystal, so a negative one means that the boundary binds it. Whether the guest would dissolve or precipitate isn't tested.", "known_errors": "In our tests on 14 cases in metals, twice the area moved the lowest segregation energy by 0.04 eV on average (6% of the mean size, and at most 0.20 eV), and the change in the work of separation by 0.05 eV on average (5% of the mean size, and at most 0.39 eV). Harder searches on other potentials found a form over 0.05 eV lower, in the bulk or at the boundary, in none of 40 random cases, and on the faces in 1 of 40.", "lab_check": "This sort missed its lab check, of segregation energies in metals. Differences between guests' enthalpies in one metal were off by 0.43 eV, or 139% of their measured size. The median of three of our higher-energy boundaries stood for a polycrystal. Ours is the lowest site's energy at 0 K, while a measurement is made hot, and averages over many sites.", "clean_boundary": {"method": "r²SCAN", "crystal": "hcp", "disorientation_deg": 64.8, "energy_J_m2": 0.768, "excess_volume_A": 0.13, "work_of_separation_J_m2": 6.07, "roomiest_hole_radius_A": 2.03, "roomiest_hole_radius_in_the_bulk_A": 1.89, "repeat_in_coincidence_cells": 1, "found_by": "A search of 2,347 trials on interatomic potentials, ranked by the learned PET-MAD, varied the grains' slide, the boundary's number of atoms and its repeat, at the crystal's composition. r²SCAN relaxed the lowest candidates, and this is the lowest of those that ended soundly, or the simplest that ties with it."}, "in_the_perfect_crystal": [{"form": "interstitial", "r²SCAN": {"nearest_site_of_the_clean_cell_A": 1.89, "guest_to_neighbours_A": {"Ru": [2.0, 2.0, 2.0, 2.0, 2.0, 2.0]}, "guest_Voronoi_volume_A3": 8.0, "largest_move_of_the_host_A": 0.11, "guest_Bader_charge_e": -0.9}}, {"form": "off its site, with one Ru site left empty 1.6 Å away", "r²SCAN": {"site_without_the_guest": {"neighbours": "12 Ru at a mean 2.67 Å", "Voronoi_volume_A3": 13.5}, "guest_off_that_site_A": 1.59, "guest_to_neighbours_A": {"Ru": [1.97, 1.97, 1.98, 1.98, 2.2]}, "guest_Voronoi_volume_A3": 11.5, "largest_move_of_the_host_A": 0.08, "guest_Bader_charge_e": -0.76, "above_the_lowest_eV": 1.9}}], "at_the_boundary": [{"form": "interstitial, on the plane", "such_places_per_nm2": 8.46, "r²SCAN": {"nearest_site_of_the_clean_cell_A": 2.01, "guest_to_neighbours_A": {"Ru": [2.06, 2.06, 2.06, 2.08, 2.08, 2.11]}, "guest_Voronoi_volume_A3": 8.6, "largest_move_of_the_host_A": 0.07, "guest_Bader_charge_e": -0.85, "segregation_energy_eV": -0.87}}, {"form": "interstitial, 1.7 Å from the plane", "such_places_per_nm2": 16.92, "r²SCAN": {"nearest_site_of_the_clean_cell_A": 1.85, "guest_to_neighbours_A": {"Ru": [1.98, 1.99, 1.99, 2.01, 2.02, 2.04]}, "guest_Voronoi_volume_A3": 8.1, "largest_move_of_the_host_A": 0.14, "guest_Bader_charge_e": -0.9, "segregation_energy_eV": -0.12}}, {"form": "interstitial, 2.9 Å from the plane", "such_places_per_nm2": 16.92, "r²SCAN": {"nearest_site_of_the_clean_cell_A": 1.83, "guest_to_neighbours_A": {"Ru": [1.98, 2.0, 2.0, 2.01, 2.01, 2.01]}, "guest_Voronoi_volume_A3": 8.0, "largest_move_of_the_host_A": 0.17, "guest_Bader_charge_e": -0.9, "segregation_energy_eV": 0.01}}, {"form": "interstitial, 4.0 Å from the plane", "such_places_per_nm2": 16.92, "r²SCAN": {"nearest_site_of_the_clean_cell_A": 1.87, "guest_to_neighbours_A": {"Ru": [1.99, 2.0, 2.0, 2.0, 2.0, 2.02]}, "guest_Voronoi_volume_A3": 8.0, "largest_move_of_the_host_A": 0.13, "guest_Bader_charge_e": -0.9, "segregation_energy_eV": 0.01}}, {"form": "interstitial, 0.8 Å from the plane", "such_places_per_nm2": 16.92, "r²SCAN": {"nearest_site_of_the_clean_cell_A": 1.38, "guest_to_neighbours_A": {"Ru": [1.84, 1.87, 1.88, 2.02]}, "guest_Voronoi_volume_A3": 9.9, "largest_move_of_the_host_A": 0.49, "guest_Bader_charge_e": -0.68, "segregation_energy_eV": 0.64}}, {"form": "interstitial, 1.4 Å from the plane", "such_places_per_nm2": 16.92, "r²SCAN": {"nearest_site_of_the_clean_cell_A": 1.51, "guest_to_neighbours_A": {"Ru": [1.87, 1.87, 1.9, 1.9]}, "guest_Voronoi_volume_A3": 9.8, "largest_move_of_the_host_A": 0.39, "guest_Bader_charge_e": -0.68, "segregation_energy_eV": 0.79}}, {"form": "interstitial, 1.2 Å from the plane", "such_places_per_nm2": 16.92, "r²SCAN": {"nearest_site_of_the_clean_cell_A": 1.53, "guest_to_neighbours_A": {"Ru": [1.85, 1.87, 1.89, 2.08, 2.17]}, "guest_Voronoi_volume_A3": 9.3, "largest_move_of_the_host_A": 0.33, "guest_Bader_charge_e": -0.76, "segregation_energy_eV": 0.83}}, {"form": "interstitial, 2.0 Å from the plane", "such_places_per_nm2": 16.92, "r²SCAN": {"nearest_site_of_the_clean_cell_A": 1.38, "guest_to_neighbours_A": {"Ru": [1.83, 1.87, 1.89, 1.93]}, "guest_Voronoi_volume_A3": 9.7, "largest_move_of_the_host_A": 0.47, "guest_Bader_charge_e": -0.67, "segregation_energy_eV": 0.86}}, {"form": "interstitial, 3.1 Å from the plane", "such_places_per_nm2": 16.92, "r²SCAN": {"nearest_site_of_the_clean_cell_A": 1.5, "guest_to_neighbours_A": {"Ru": [1.85, 1.88, 1.89, 1.89]}, "guest_Voronoi_volume_A3": 9.6, "largest_move_of_the_host_A": 0.36, "guest_Bader_charge_e": -0.67, "segregation_energy_eV": 0.96}}], "lowest_form": {"segregation_energy_eV": {"r²SCAN": -0.87, "PBEsol": -0.98, "RPBE": -0.79}, "agreement": "The methods agree on the sign. In r²SCAN, PBEsol and RPBE the boundary binds the guest. They span 0.19 eV, or 19% of the largest."}, "cohesion": {"method": "The cell is parted at the weakest cut that was found for the clean boundary (others may be as weak) by 13 Å of vacuum, with a dipole correction, and relaxed. The change in the work of separation is the guest's energy on the faces less that in its lowest form at the boundary (Rice and Wang's measure), so a positive one strengthens it and a negative one embrittles it. This is ideal brittle parting, with no plasticity, and it matters only as far as the guest gathers there. r²SCAN relaxed 5 of the potential's forms on the faces.", "lab_check": "This sort passed its lab check, of the sign of a guest's effect on cohesion in metals. Most of those measurements are loose, and the size of the change is unchecked.", "doubts": ["Some of these results are doubtful; see the notes after them."], "with_the_guest_in_its_lowest_form_on_or_just_under_either_face": {"form": "added, 0.2 Å beyond the outermost plane of a face", "r²SCAN": {"guest_to_neighbours_A": {"Ru": [1.99, 1.99, 2.03, 2.05]}, "largest_move_of_the_host_A": 0.08, "guest_Bader_charge_e": -0.76, "change_in_work_function_eV": 0.05, "segregation_energy_eV": -1.77}, "change_in_work_of_separation_eV_per_guest": {"r²SCAN": -0.9, "PBEsol": -0.77, "RPBE": -0.79}, "at_this_coverage": {"r²SCAN": {"J_m2": -0.15, "percent_of_the_clean_work": -2.5}}, "agreement": "The methods agree on the sign. In r²SCAN, PBEsol and RPBE it lowers the work of separation of the boundary. They span 0.13 eV, or 14% of the largest."}, "with_the_guest_left_where_that_cut_finds_it": "the same form", "notes_on_the_results": {"doubts": ["In r²SCAN, on the faces, the cell without the guest is magnetic, which may be an artefact."]}}, "structure": {"about": "The lowest form at the boundary, relaxed in r²SCAN, in Å, from the guest outwards. The boundary is normal to z.", "cell": [[9.367, 5.048, 0.0], [0.0, 10.095, 0.0], [0.0, 0.0, 25.381]], "atoms": "C 0.00 0.00 0.00; Ru 1.25 0.98 -1.31; Ru 1.25 0.98 1.31; Ru -1.16 1.70 0.00; Ru 0.43 -1.57 1.30; Ru 0.43 -1.57 -1.30; Ru -1.94 -0.83 0.00; Ru -1.13 0.30 -2.38; Ru -1.13 0.30 2.38; Ru 2.79 -0.81 0.00; Ru -1.11 -3.35 0.00; Ru 0.43 3.52 1.26; Ru 0.42 3.52 -1.26; Ru 1.22 -0.45 -3.54; Ru 1.22 -0.45 3.54; Ru -1.94 -2.26 -2.34; Ru -1.93 -2.26 2.34; Ru -3.46 1.00 1.26; Ru -3.47 1.00 -1.26; Ru 3.57 1.71 0.00; Ru 0.44 2.08 -3.52; Ru 0.43 2.08 3.52; Ru -1.93 2.81 -2.33; Ru -1.93 2.81 2.33; Ru 2.75 -2.25 -2.33; Ru 2.75 -2.26 2.33; Ru 3.57 0.29 -2.33; Ru 3.57 0.28 2.34; Ru 1.23 -4.06 1.25; Ru 1.23 -4.07 -1.25; Ru 2.77 2.83 -2.34; Ru 2.77 2.83 2.34; Ru 0.43 -2.98 -3.53; Ru 0.43 -2.98 3.53; Ru -4.26 -1.53 1.26; Ru -4.26 -1.53 -1.26; Ru -1.13 -1.17 4.63; Ru -1.13 -1.17 -4.63; Ru -3.47 -0.45 -3.51; Ru -3.47 -0.45 3.51; Ru 2.77 4.24 0.00; Ru -1.91 1.36 -4.64; Ru -1.91 1.36 4.64; Ru -1.11 -4.78 -2.33; Ru -1.11 -4.78 2.33; Ru -3.46 -4.06 1.25; Ru -3.46 -4.06 -1.25; Ru 2.78 1.36 4.64; Ru 2.78 1.36 -4.64; Ru 0.43 0.62 -5.80; Ru 0.43 0.62 5.80; Ru -4.25 2.08 -3.51; Ru -4.25 2.08 3.51; Ru 1.22 4.60 -3.51; Ru 1.22 4.60 3.51; Ru 3.56 -1.17 -4.63; Ru 3.56 -1.16 4.63; Ru -1.93 -5.84 0.00; Ru -1.13 3.88 -4.64; Ru -1.13 3.89 4.64; Ru -1.91 -3.69 4.63; Ru -1.91 -3.69 -4.63; Ru 1.22 -1.90 5.80; Ru 1.22 -1.91 -5.80; Ru -4.26 -2.97 -3.51; Ru -4.26 -2.97 3.51; Ru 1.22 3.14 -5.80; Ru 1.22 3.15 5.80; Ru 3.57 5.33 -2.33; Ru 3.57 5.33 2.33; Ru -3.47 -1.90 5.79; Ru 3.55 3.88 -4.64; Ru -3.47 -1.90 -5.79; Ru 3.56 3.89 4.64; Ru -1.91 -0.09 -6.91; Ru -1.91 -0.09 6.91; Ru -4.25 0.62 -5.79; Ru -4.25 0.62 5.79; Ru 0.43 -4.43 -5.79; Ru 0.43 -4.43 5.80; Ru -3.46 -5.49 -3.51; Ru -3.46 -5.49 3.52; Ru -1.13 2.43 6.92; Ru -1.13 2.43 -6.92; Ru -3.47 3.14 -5.79; Ru 2.78 -0.09 -6.91; Ru -3.47 3.15 5.79; Ru 2.78 -0.09 6.91; Ru -1.13 -2.61 6.92; Ru -1.13 -2.61 -6.92; Ru 3.58 6.76 0.00; Ru -4.27 -6.58 -1.26; Ru -4.27 -6.58 1.26; Ru 0.43 -0.83 -8.07; Ru 0.43 -0.83 8.07; Ru 3.56 2.43 6.91; Ru 3.56 2.43 -6.91; Ru 3.56 -2.61 -6.92; Ru 3.56 -2.61 6.91; Ru 1.21 1.70 -8.07; Ru 1.21 1.70 8.08; Ru 2.78 6.41 -4.63; Ru 2.78 6.41 4.63; Ru -4.25 -4.43 -5.79; Ru -4.25 -4.42 5.79; Ru -1.91 -5.14 -6.92; Ru -1.91 -5.14 6.92; Ru 1.21 -3.35 -8.08; Ru 1.21 -3.35 8.08; Ru 2.77 4.96 6.91; Ru 2.77 4.96 -6.91; Ru -3.47 1.70 -8.07; Ru -3.47 1.70 8.07; Ru 0.43 4.22 -8.07; Ru 0.43 4.22 8.07; Ru -4.25 -0.83 -8.07; Ru -4.25 -0.83 8.07; Ru -1.12 0.98 9.19; Ru -1.13 0.97 -9.19; Ru -3.47 -3.35 -8.07; Ru -3.47 -3.35 8.07; Ru -1.91 -1.55 9.19; Ru -1.91 -1.55 -9.19; Ru 2.77 -1.55 -9.19; Ru 2.77 -1.55 9.19; Ru 3.56 0.97 -9.19; Ru 3.56 0.98 9.19; Ru -1.91 3.50 -9.19; Ru -1.91 3.50 9.19; Ru -1.12 -4.07 9.19; Ru -1.12 -4.07 -9.19; Ru 2.77 3.50 -9.19; Ru 2.77 3.50 9.19; Ru 1.23 0.25 10.37; Ru 1.23 0.25 -10.37; Ru 0.41 -2.27 -10.37; Ru 0.41 -2.27 10.37; Ru 0.41 2.78 -10.37; Ru 0.41 2.78 10.37; Ru -4.25 -5.88 -8.07; Ru -4.25 -5.88 8.07; Ru -3.45 0.25 10.37; Ru -3.45 0.25 -10.37; Ru -4.27 -2.27 10.37; Ru -4.27 -2.27 -10.37; Ru -1.12 -0.46 -11.44; Ru -1.12 -0.46 11.44; Ru 3.56 6.02 -9.19; Ru 3.56 6.02 9.19; Ru 1.23 5.30 10.37; Ru 1.23 5.30 -10.37; Ru -1.92 2.07 -11.44; Ru -1.92 2.07 11.44; Ru -3.45 -4.79 10.37; Ru -3.45 -4.80 -10.37; Ru 2.76 2.07 -11.44; Ru 2.76 2.07 11.44; Ru -1.92 -2.98 -11.44; Ru -1.92 -2.98 11.44; Ru 3.57 -0.46 -11.44; Ru 3.57 -0.46 11.44; Ru 2.76 -2.98 -11.44; Ru 2.76 -2.98 11.44; Ru -1.12 -5.50 -11.44; Ru -1.12 -5.50 11.44; Ru 0.41 1.34 -12.69; Ru 1.23 -1.19 -12.69; Ru 3.57 4.59 -11.44; Ru 3.57 4.59 11.44; Ru -3.45 -1.19 -12.69; Ru 0.41 -3.71 -12.69; Ru 1.23 3.86 -12.69; Ru -4.27 -7.32 10.37; Ru -4.27 -7.32 -10.37; Ru -4.27 1.33 -12.69; Ru -4.27 -3.71 -12.69; Ru -3.45 -6.24 -12.69"}, "run_times": ["relaxations with the learned potential PET-MAD, which propose the guest's sites, 3 runs (96 to 176 atoms): 130 to 523 s each on 16 vCPUs (AMD EPYC, Intel Xeon).", "r²SCAN relaxation, 4 runs (96 to 176 atoms): 79 to 292 s each on 8 vCPUs (AMD EPYC).", "r²SCAN single point, with a search for lower electronic states, in the DFT code, 3 runs (96 to 97 atoms): 659 to 758 s each on 8 vCPUs (AMD EPYC).", "PBEsol stresses of the perfect crystal, for its lattice, in the DFT code (2 atoms): 13 s on 16 vCPUs (AMD EPYC).", "PBEsol single point, with a search for lower electronic states, in the DFT code, 2 runs (96 to 97 atoms): 377 to 478 s each on 8 vCPUs (AMD EPYC).", "RPBE stresses of the perfect crystal, for its lattice, in the DFT code (2 atoms): 13 s on 16 vCPUs (AMD EPYC).", "RPBE single point, with a search for lower electronic states, in the DFT code, 2 runs (96 to 97 atoms): 419 to 478 s each on 8 vCPUs (AMD EPYC).", "r²SCAN relaxation, 18 runs (176 to 177 atoms): 12 to 170 s each on one H200.", "r²SCAN relaxation, 5 runs (176 to 177 atoms): 12 to 213 s each on one H100.", "r²SCAN single point, with a search for lower electronic states, in the DFT code, 10 runs (176 to 177 atoms): 58 to 324 s each on one H200.", "r²SCAN single point, with a search for lower electronic states, in the DFT code, 2 runs (177 atoms): 61 to 66 s each on one H100.", "PBEsol single point, with a search for lower electronic states, in the DFT code, 3 runs (176 to 177 atoms): 28 to 31 s each on one H100.", "RPBE single point, with a search for lower electronic states, in the DFT code, 4 runs (176 to 177 atoms): 32 to 76 s each on one H200.", "r²SCAN relaxation, in which at least one calculation stopped for want of memory: 288 s on 16 vCPUs (AMD EPYC).", "PBEsol single point, with a search for lower electronic states, in the DFT code (177 atoms): 31 s on one H200."]}